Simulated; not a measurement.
{"property": "segregation of a dopant, solute or vacancy to a planar fault", "host": "RuAl", "host_structure": "B2", "fault": "antiphase boundary on (1 1 2), with a shift of 1/2[1 1 -1]", "guest": "Cu on a site of Al", "series": ["Guests on sites of Al at the antiphase boundary on (1 1 2), with a shift of 1/2[1 1 -1] in B2 RuAl"], "definition": "A segregation energy is that of the cell with the guest at a site, less that with it at the reference, 11.6 Å from the fault's middle. A negative one means that the fault binds the guest. As the clean fault relaxed, its two sides moved 0.5 Å sideways from the ideal structure's.", "method": "r²SCAN, with plane waves and PAW, in a fixed periodic cell of 160 sites, in which the faults lie 24 Å apart and the guest 8.4 Å from its images. The learned potential PET-MAD, which knows no charge, relaxed 15 starts, with the guest or its neighbours pushed off each site. r²SCAN relaxed every atom, from each ideal site, keeping each start's symmetry. The plane waves faded out smoothly about a cutoff of 450 eV, with Gaussian smearing of 0.2 eV, and energies are taken to zero width. It was relaxed on 3×3×1 k-points, and its energy is on 9×7×2. The DFT code's search for lower electronic states ran on each final structure, on the coarser mesh, and included magnetic ones. PBEsol and RPBE repeated the main sites as single points on r²SCAN's structures, at 360 and 360 eV. The structures were scaled by 0.998 for PBEsol and 1.013 for RPBE, which brings the pure host to that functional's own volume. There is no spin–orbit coupling, and no vibration or temperature. Neighbours are listed out to 3.15 Å, or to 1.22 times the nearest one's distance if that is more.", "known_errors": "These segregation energies haven't been checked against measurements. Wider or longer cells, or denser k-meshes, moved the energies of ten substitutional solutes in nonmagnetic elemental metals by 0.005 eV (5%) on average, and at most by 0.02. Larger cells weren't tried in compounds. A search with three times the starts and no symmetry changed one of 13 cases drawn at random, none of them an interstitial, by over 0.01 eV. That was Ni in TiN, by 0.06, which can leave its site in several directions. A metal's expansion is an estimate, corrected by the finer mesh's stress and a guessed stiffness, and can differ by 0.05 Å from its relaxed structure's.", "segregation_energy_on_the_site_nearest_the_fault's_middle_eV": {"r2SCAN": -0.808, "PBEsol": -0.755, "RPBE": -0.719}, "agreement": "The methods agree on the sign. They span 0.089, or 12% of their mean size.", "sites": [{"height_ang": -0.69, "segregation_energy_eV": {"r2SCAN": -0.808, "PBEsol": -0.755, "RPBE": -0.719}, "r2SCAN": {"without_the_guest": {"neighbours_ang": "1 Ru at 2.486, 2 Ru at 2.511, 1 Ru at 2.580, 1 Ru at 2.591, 2 Al at 2.611, 1 Ru at 2.814, 3 Al at 2.938, 1 Al at 2.968", "bader_charge_e": 1.97}, "neighbours_ang": "2 Al at 2.464, 1 Ru at 2.566, 1 Ru at 2.573, 2 Ru at 2.591, 1 Ru at 2.618, 1 Al at 2.730, 1 Ru at 2.774, 2 Al at 3.037, 1 Al at 3.109", "move_off_the_site_ang": 0.21, "bader_charge_e": -0.36, "segregation_on_the_coarser_mesh_eV": -0.824}}, {"height_ang": -1.89, "segregation_energy_eV": {"r2SCAN": -0.324, "PBEsol": -0.321, "RPBE": -0.311}, "r2SCAN": {"without_the_guest": {"neighbours_ang": "2 Ru at 2.516, 1 Ru at 2.557, 1 Ru at 2.589, 1 Ru at 2.594, 2 Ru at 2.650, 1 Al at 2.876, 1 Ru at 2.903, 2 Al at 2.937, 1 Al at 2.968, 2 Al at 3.023", "bader_charge_e": 2.05}, "neighbours_ang": "3 Ru at 2.577, 3 Ru at 2.593, 1 Ru at 2.670, 1 Ru at 2.732, 1 Al at 2.734, 2 Al at 2.816, 1 Al at 3.029, 2 Al at 3.149", "move_off_the_site_ang": 0.21, "bader_charge_e": -0.03, "segregation_on_the_coarser_mesh_eV": -0.347}}, {"height_ang": -3.09, "segregation_energy_eV": {"r2SCAN": 0.023}, "r2SCAN": {"without_the_guest": {"neighbours_ang": "1 Ru at 2.551, 2 Ru at 2.568, 1 Ru at 2.580, 1 Ru at 2.589, 1 Ru at 2.643, 2 Ru at 2.648, 1 Al at 2.940, 1 Al at 2.945, 2 Al at 2.952, 2 Al at 3.023", "bader_charge_e": 2.1}, "neighbours_ang": "1 Ru at 2.557, 3 Ru at 2.564, 2 Ru at 2.585, 2 Ru at 2.627, 1 Al at 2.883, 2 Al at 2.975, 3 Al at 3.004", "move_off_the_site_ang": 0.05, "bader_charge_e": 0.06, "segregation_on_the_coarser_mesh_eV": 0.004}}, {"height_ang": -10.35, "segregation_energy_eV": {"r2SCAN": -0.014}, "r2SCAN": {"without_the_guest": {"neighbours_ang": "8 Ru at 2.583, 3 Al at 2.982, 3 Al at 2.985", "bader_charge_e": 2.12}, "neighbours_ang": "8 Ru at 2.561, 1 Al at 2.984, 3 Al at 2.989, 2 Al at 2.995", "move_off_the_site_ang": 0.0, "bader_charge_e": 0.07, "segregation_on_the_coarser_mesh_eV": -0.017}}, {"height_ang": -11.57, "role": "the reference", "stands_at_eV": 0.0, "r2SCAN": {"without_the_guest": {"neighbours_ang": "8 Ru at 2.583, 5 Al at 2.982, 1 Al at 2.985", "bader_charge_e": 2.12}, "neighbours_ang": "8 Ru at 2.562, 2 Al at 2.986, 4 Al at 2.992", "move_off_the_site_ang": 0.0, "bader_charge_e": 0.07}}], "relaxation_volume_at_the_reference_from_the_cell's_pressure_r2SCAN_ang3": -1.3, "clean_fault_r2SCAN": {"energy_mJ_per_m2": 942, "expansion_along_the_normal_ang": 0.1, "volume_for_each_site_ang3": 13.33}, "perfect_crystal_r2SCAN": {"space_group": "Pm-3m (221)", "unstrained_cell_to_which_the_indices_refer": {"a_ang": 2.983, "b_ang": 2.983, "c_ang": 2.983, "alpha": 90.0, "beta": 90.0, "gamma": 90.0}, "bulk_modulus_at_fixed_shape_and_sites_GPa": 220}, "structures_r2SCAN": {"about": "The atoms are those nearest the guest, in Å from it, with z along the fault's normal.", "cell_ang": [[8.438, 0.0, 0.0], [0.0, 10.334, 0.0], [0.0, -1.344, 24.459]], "at_a_height_of_-0.69_ang": ["Cu 0.000 0.000 0.000", "Al 2.058 0.512 1.254", "Al -2.058 0.512 1.254", "Ru 0.000 -2.562 -0.141", "Ru 0.000 2.572 -0.080", "Ru 2.091 -0.925 -1.219", "Ru -2.091 -0.925 -1.219", "Ru 0.000 0.873 -2.468", "Al 0.000 -1.144 2.479", "Ru 0.000 1.472 2.352", "Al 2.113 1.671 -1.402", "Al -2.113 1.671 -1.402", "Al 0.000 -1.691 -2.609", "Ru 2.101 -2.073 1.155", "Ru -2.101 -2.073 1.155", "Ru 2.109 3.070 1.186", "Ru -2.109 3.070 1.186", "Ru 2.107 -0.373 3.601", "Ru -2.107 -0.373 3.601", "Al 4.219 0.001 -0.199", "Al 2.105 0.033 -3.762", "Al -2.105 0.033 -3.762", "Al 2.112 -3.500 -1.418", "Al -2.112 -3.500 -1.418", "Al 0.000 3.473 -2.596", "Ru 0.000 -3.736 2.277", "Al 0.000 4.022 2.497"], "at_the_reference": ["Cu 0.000 0.000 0.000", "Ru 0.000 2.560 0.002", "Ru -2.092 -0.853 -1.207", "Ru 2.092 -0.853 -1.207", "Ru -2.092 0.853 1.208", "Ru 0.000 -0.855 2.415", "Ru 0.000 0.854 -2.416", "Ru 2.092 0.853 1.208", "Ru 0.000 -2.563 0.004", "Al 0.000 -1.726 -2.435", "Al 0.000 1.724 2.440", "Al -2.116 1.728 -1.219", "Al 2.116 1.728 -1.219", "Al -2.117 -1.728 1.219", "Al 2.117 -1.728 1.219", "Al 0.000 3.441 -2.429", "Al -2.106 3.441 1.215", "Al -2.107 0.003 3.649", "Al -2.106 -3.441 -1.216", "Al 2.106 3.441 1.215", "Al 2.107 0.003 3.649", "Al 2.106 -3.441 -1.216", "Al -2.108 0.000 -3.650", "Al 2.108 0.000 -3.650", "Al 0.000 -3.443 2.434", "Al 4.219 -0.002 0.000"]}, "run_times": ["r²SCAN relaxation of the perfect crystal, in the DFT code (2 atoms): 15 s on 8 vCPUs (AMD EPYC).", "a search of a boundary's structures on the learned potential PET-MAD (40 atoms): 31 s on 16 vCPUs (Intel Xeon).", "r²SCAN relaxation of a fault, with single points of it and of the perfect crystal, in the DFT code (40 atoms): 887 s on 16 vCPUs (AMD EPYC).", "a search of a guest's sites and forms on the learned potential PET-MAD (160 atoms): 45 s on 16 vCPUs (Intel Xeon).", "r²SCAN runs of the wide cell without a guest, in the DFT code, 2 runs (160 atoms): 278 to 338 s each on 16 vCPUs (AMD EPYC, Intel Xeon).", "r²SCAN relaxation and single point of a guest at one site, in the DFT code, 5 runs (160 atoms): 1,949 to 2,692 s each on 16 vCPUs (AMD EPYC 9755, Intel Xeon, Intel Xeon Platinum 8488C).", "PBEsol search for the perfect crystal's volume, in the DFT code (2 atoms): 6 s on 8 vCPUs (AMD EPYC).", "PBEsol single points on r²SCAN's structures, in the DFT code, 3 runs (160 atoms): 684 to 926 s each on 16 vCPUs (AMD EPYC 9755, Intel Xeon 6975P-C).", "RPBE search for the perfect crystal's volume, in the DFT code (2 atoms): 9 s on 8 vCPUs (AMD EPYC).", "RPBE single points on r²SCAN's structures, in the DFT code, 3 runs (160 atoms): 639 to 1,296 s each on 16 vCPUs (AMD EPYC 9755, Intel Xeon 6975P-C)."]}